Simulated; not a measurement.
{"property": "local vibrational modes of a defect", "host": "diamond", "formula": "C", "defect": "S on a site of C paired with S on a site of C", "symbol": "S_C–S_C", "charge": "+2", "space_group_of_the_host": "Fd-3m", "series": ["Local modes of S on a site of C paired with another defect, in diamond", "Local modes of S_C–S_C in diamond, by charge", "Local modes of S_C–S_C(+2) across hosts"], "method": "Every value is calculated by DFT, and not measured, in the plane-wave PAW program VASP 6.6.1, and is in the meta-GGA r²SCAN unless it's under another method's name. The cell has 96 sites, on the lattice of r²SCAN in our DFT code, with one mean-value k-point, a cutoff of 500 eV and the PAW files C_GW_new and S_GW. Its charge has a uniform background, and its forces no correction for that. Each run began with a rough one in PBEsol, from neutral atoms, whose mismatch in charge can set off a BRMIX warning there. The form and spin that it starts from were the lowest at this charge in HSE06, in a search of many sites, shapes and spins in our DFT code, on an earlier build, in which this charge is stable for some Fermi levels. That leaves out states whose carrier spreads into the host's bands. Such a search misses a lower form in about 4% of cases. r²SCAN relaxed that start, and moved each light atom (S#1 and S#2) by ±0.02 Å along three axes. The other force constants began as the perfect supercell's in r²SCAN, with guessed springs for new bonds. Those that a local mode needs were then calculated, by further moves along it, until at least 95% of it lay along calculated moves. That analysis is by our own code. To compare methods, the screened hybrid HSE06 and the GGAs PBEsol and RPBE were each set to relax the defect in that cell, and to move one light atom there along its stiffest axis. All keep that one lattice. Each method's own would change its values. There is no dispersion term, spin–orbit coupling, temperature or zero-point expansion of the lattice.", "lab_check": "For modes of heavier atoms, r²SCAN passed a check against 45 measured lines in semiconductors, with none in an oxide. It found no mode for one. Its harmonic values of the rest were 2.0% off on average and 9% at worst, and its changes between defects in one host were 8% off, with the right sign in 269 of the 270 that were over 3%. HSE06 was about 2% off, and PBEsol and RPBE 3 to 4% too low. Over both H and heavier atoms, 45 isotope shifts were 4.6% off. Most of the measured lines were read in abstracts, reviews and tables, and no mode in a gap of the host's bands was among them.", "known_error": "In 95 defects in oxides, nitrides and other crystals with wide gaps, a cell of about twice this size changed local modes by 0.5% on average and 2.6% at most, but for one that relaxed otherwise. A 2×2×2 k-mesh changed those of about 120 defects by 0.2% on average and 3% at most. Harder PAW files at 950 eV changed 115 defects' modes by 0.5% on average and 7% at most. Moving every atom changed three defects' by at most 0.2%. A mode near a band's edge can count as local in one cell and not in another, and one can be missed if it's weakly localised, above all in a gap, or if it lies mostly on a displaced neighbour. Under 1,000 cm⁻¹ HSE06's values, which come from its forces, are now and then rough. ", "definitions": "A local mode here lies outside the perfect crystal's phonon bands (over 1% above their top, or in a gap and 2.5% clear of them), and has at least 30% of its kinetic energy on the light atoms and their neighbours. The defect's other atoms may have modes of their own, which are given apart, and only where they were calculated and lie over 2% above the bands. The point group is that of the atoms within about 3 Å of the defect, to 0.05 Å. Modes that it makes degenerate are given as one, at their mean, since the cell's shape and its k-points can split them, and can lower the point group too. Wavenumbers are harmonic unless they're called anharmonic, and are for each element's commonest isotope. Whether a mode shows in infrared absorption or Raman scattering isn't calculated. A light atom's force constants and own wavenumbers are with every other atom held, along its three principal axes, and aren't lines of a spectrum. Its quartiles are those of the wavenumbers among which its kinetic energy along that axis is shared once all atoms move. Inside the host's bands these are rough, since they rest mostly on the perfect crystal's force constants, and are no sharp lines. A small v is a vacancy.", "structure_in_r²SCAN": {"shape": "One S lies 0.52 Å from a 4-fold site of C, with 3 C at 1.65 to 1.66 Å and 1 S at 2.21 Å. One S lies on a 4-fold site of C, with 3 C at 1.67 Å and 1 S at 2.21 Å. Those two atoms are 2.21 Å apart.", "point_group": "C3v", "atoms_Å": {"S#1": "0.000 0.000 0.000", "S#2": "-1.267 -1.289 -1.270", "C#3": "-1.304 0.715 0.720", "C#4": "0.714 0.707 -1.314", "C#5": "0.712 -1.318 0.710", "C#6": "-0.225 -2.205 -2.196", "C#7": "-2.190 -2.201 -0.220", "C#8": "-2.184 -0.228 -2.186"}, "largest_force_left_eV/Å": 0.008}, "electrons_in_r²SCAN": {"net_spin_μB": 0, "least_gap_within_one_spin_at_the_k_point_eV": 2.12, "energies_of_other_net_spins_above_it_unrelaxed_eV": {"2 μB": 1.58}}, "top_of_the_host's_phonon_bands_in_r²SCAN": "1349 cm⁻¹, from the force constants of a perfect cell of 216 sites.", "local_modes": "In r²SCAN none was found about S#1 and S#2, whose motion is shared among the host's own modes, or only weakly localised.", "light_atoms_in_r²SCAN": [{"atom": "S#1", "neighbours_Å": {"C#3": 1.652, "C#4": 1.654, "C#5": 1.657, "S#2": 2.209}, "principal_axes": [{"axis": "0.78 -0.21 -0.58", "force_constant_eV/Å²": 64.5, "own_wavenumber_cm⁻¹": 741, "quartiles_cm⁻¹": [440, 560, 900]}, {"axis": "0.20 -0.80 0.56", "force_constant_eV/Å²": 63.0, "own_wavenumber_cm⁻¹": 732, "quartiles_cm⁻¹": [420, 520, 910]}, {"axis": "0.59 0.55 0.59", "force_constant_eV/Å²": 28.8, "own_wavenumber_cm⁻¹": 495, "quartiles_cm⁻¹": [210, 210, 650]}]}, {"atom": "S#2", "neighbours_Å": {"C#6": 1.668, "C#7": 1.67, "C#8": 1.675, "S#1": 2.209}, "principal_axes": [{"axis": "0.78 -0.20 -0.59", "force_constant_eV/Å²": 50.1, "own_wavenumber_cm⁻¹": 653, "quartiles_cm⁻¹": [360, 440, 760]}, {"axis": "0.18 -0.83 0.52", "force_constant_eV/Å²": 49.1, "own_wavenumber_cm⁻¹": 646, "quartiles_cm⁻¹": [360, 420, 730]}, {"axis": "0.59 0.52 0.62", "force_constant_eV/Å²": 34.9, "own_wavenumber_cm⁻¹": 545, "quartiles_cm⁻¹": [210, 620, 650]}]}], "own_wavenumber_of_S#1_along_its_stiffest_axis": {"by_method_cm⁻¹": {"r²SCAN": 741, "HSE06": 749, "PBEsol": 725, "RPBE": 730}, "methods'_range_as_%_of_their_mean": 3.2}, "bonds_by_method_Å": {"mean from S#1 to C#3, C#4 and C#5": {"r²SCAN": 1.655, "HSE06": 1.657, "PBEsol": 1.662, "RPBE": 1.662}, "mean from S#2 to C#6, C#7 and C#8": {"r²SCAN": 1.671, "HSE06": 1.676, "PBEsol": 1.68, "RPBE": 1.68}}, "host_crystal": {"primitive_cell_Å": ["0.0000 1.7799 -1.7799", "-1.7799 -1.7799 0.0000", "0.0000 1.7799 1.7799"], "supercell_matrices": {"96 sites": [[2, 4, 4], [0, 4, 1], [-2, 0, 3]]}}, "run_times": ["r²SCAN relaxation, force constants and local modes, in VASP, in the small cell (96 atoms): 1,200 s on 16 vCPUs (AMD EPYC).", "HSE06 relaxation and displacements, in VASP, in the small cell (96 atoms): 1,257 s on 16 vCPUs (AMD EPYC).", "PBEsol relaxation and displacements, in VASP, in the small cell (96 atoms): 184 s on 16 vCPUs (Intel Xeon).", "RPBE relaxation and displacements, in VASP, in the small cell (96 atoms): 252 s on 16 vCPUs (AMD EPYC).", "r²SCAN single point at another spin, in VASP, in the small cell (96 atoms): 98 s on 16 vCPUs (AMD EPYC)."]}